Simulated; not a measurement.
{"formula": "ZnTe", "space_group": "P6_3mc", "property": "lattice thermal conductivity", "of": {"temperature_K": 300}, "method": {"name": "the phonons' Boltzmann equation with three-phonon, four-phonon and isotope scattering, and wave-like tunnelling between branches, on forces from r²SCAN+rVV10", "program": "The DFT code, phono3py 4.13 and FourPhonon 1.3, with our own scripts for the force constants", "known_error": "Our test against measurement left out runs that failed such a check."}, "notes": ["An element's sites are numbered in the order in which the structure lists them.", "Wavevectors q are in the reciprocal axes of the conventional cell.", "The values leave out spin–orbit coupling.", "The remaining notes are on the crystal's structure and ground state.", "A crystal with this formula and space group has been made, but this one began from another, predicted structure, and needn't have the same arrangement of atoms.", "The gap in r²SCAN+rVV10 is typically 20 to 30% too narrow, by our tests.", "With spin–orbit coupling a gap in r²SCAN+rVV10 is usually too narrow, so it needn't be nearer the real one than the gap without."], "caution": "Some of these results are doubtful; see the notes after them.", "values": {"conductivity_W_per_m_K": null}, "structure": {"cell": {"a": 4.297, "c": 28.127}, "sites": [["Zn", "2a", 0, 0, 0], ["Zn", "2b", "1/3", "2/3", 0.1248], ["Zn", "2b", "1/3", "2/3", 0.3752], ["Zn", "2b", "1/3", "2/3", 0.7499], ["Te", "2a", 0, 0, 0.0936], ["Te", "2b", "1/3", "2/3", 0.2184], ["Te", "2b", "1/3", "2/3", 0.4687], ["Te", "2b", "1/3", "2/3", 0.8438]], "relaxed_in": "r²SCAN+rVV10", "starting_structure": "a guess, made by putting other elements into another crystal's structure, and relaxing or resizing it with learned potentials"}, "ground_state": {"method": "r²SCAN+rVV10", "program": "dft", "energy_above_hull_meV_per_atom": 0, "magnetic_order": "none"}, "notes_on_the_results": {"notes": ["The conductivity isn't settled, since the mesh of phonons is too coarse for it.", "The solution itself came to 18.6 W/(m K), as a mean over directions. That and the figures below may be far off, and count as no values. The force constants were fitted to the forces in 84 randomly displaced supercells, with Born charges found by perturbation theory with r²SCAN.", "By direction, the solution came to 21.3 W/(m K) in the plane of a and b, and 13.3 along c. These values by direction aren't settled, since the mesh of phonons is too coarse for them.", "The heat capacity is 1.42 MJ/(m³ K). In displacements as large as classical thermal motion's, the cubic forces are 22% of the harmonic ones. The strongest bonds set that figure, which says little of a loosely held atom. Over all the modes, most of which carry little heat, the phonons' widths are on average 1.0% of their frequencies. Four-phonon collisions make 22% of the scattering of those that carry the heat.", "Half of the heat is carried by phonons below 30 cm⁻¹, and nine tenths below 72, in a spectrum that reaches 207 and whose widest gap runs from 143 to 165. Half is carried by free paths of over 590 nm, in modes that hold 0.49% of the heat capacity. Half is carried by phonons that are faster than 2.2 km/s, and half by those that live longer than 350 ps. These medians follow whichever modes still carry the heat, so more scattering can raise them.", "By frequency, 13% of the heat is carried below 20 cm⁻¹, and from there, in steps of 10 cm⁻¹, the shares are 28, 33, 6, 4, 5, 3, 3 and 2%, with 3% above 100. By branch, counted from the lowest at each wavevector, the first 6 carry 11, 14, 7, 8, 31 and 3%, and the other 42 together 26%.", "These are the 8 modes with the largest shares of the heat on this mesh of 507 wavevectors, each with its number of equivalent wavevectors, its frequency, speed and lifetime, and their joint share: branch 5 at q = (1/13, 0, 1/3), ×12, 30 cm⁻¹, 3.6 km/s, 590 ps, 15.2%; branch 5 at q = (1/13, 0, 0), ×6, 27 cm⁻¹, 3.6 km/s, 790 ps, 12.7%; branch 2 at q = (1/13, 0, 1/3), ×12, 17 cm⁻¹, 2.2 km/s, 410 ps, 3.9%; branch 1 at q = (1/13, 0, 1/3), ×12, 16 cm⁻¹, 1.9 km/s, 360 ps, 2.6%; branch 4 at q = (1/13, 0, 1/3), ×12, 24 cm⁻¹, 2.2 km/s, 400 ps, 2.6%; branch 4 at q = (1/13, 1/13, 1/3), ×12, 30 cm⁻¹, 2.0 km/s, 350 ps, 1.9%; branch 5 at q = (0, 0, 1/3), ×2, 16 cm⁻¹, 4.2 km/s, 450 ps, 1.8%; branch 2 at q = (1/13, 0, 0), ×6, 14 cm⁻¹, 1.9 km/s, 400 ps, 1.8%. The modes nearest Γ also stand for the longer waves that the mesh misses, so their shares, and those of the lowest frequencies, depend on the mesh. The four-phonon rates are sampled at random, so the lifetime and share of a mode that is scattered mostly that way can be far off.", "It would be 30% higher without four-phonon scattering, 4% higher with one isotope of each element, and the same by relaxation times. Tunnelling between modes gives 1% of it, or 0.23 W/(m K), which is left out of the shares of the heat above. Our own correction for the longest sound waves, which phono3py's mesh samples poorly, gives 17% of the conductivity. In grains of 100 nm, whose walls scatter every phonon, it is 5.30 W/(m K), or 28% as much. That includes 0.24 W/(m K) of tunnelling, which was calculated again with the walls' scattering added to the modes' widths. Of the heat in those grains, tunnelling aside, half is carried below 53 cm⁻¹ and nine tenths below 97, and the lowest three branches carry 22%.", "By the fitted force constants, the lowest optical mode at Γ is 21 cm⁻¹, moving the atoms mostly perpendicular to c, with 65% of its kinetic energy on Te (30% on Te1 and 25% on Te3) and 35% on Zn (15% on Zn2 and 14% on Zn1); and the lowest mode of the waves that double the cell, at A, is 11 cm⁻¹, moving the atoms mostly perpendicular to c, with 66% of its kinetic energy on Te (17% on Te1 and 17% on Te3) and 34% on Zn. Under 40 cm⁻¹ the fit can be off by tens of cm⁻¹, and can hide a weak instability. A mode can be low because its atoms are heavy, so these shares needn't show which atom is held most loosely.", "A separate calculation of its harmonic spectrum, by frozen waves, found no imaginary mode at its own wavevectors."]}, "run_times": {"this_property": ["Drawing of randomly displaced supercells: 1 s on 4 vCPUs (AMD EPYC).", "r²SCAN+rVV10 single point, 88 runs: from 12 s (48 atoms, 8 k-points) to 71 s (80 atoms, 12 k-points) on 16 vCPUs (AMD EPYC), summing to 36 min.", "r²SCAN DFPT permittivity and Born charges with their ground state (16 atoms, 49 k-points, 200-point k-mesh for the density and further k-points of its own for the field's response): 2.0 min on 16 vCPUs (AMD EPYC).", "phono3py and FourPhonon, phonon Boltzmann transport with three-phonon scattering and randomly sampled four-phonon processes, after a fit of force constants to given forces (16 atoms, 507 three-phonon q-points): 5.2 min on 16 vCPUs (AMD EPYC).", "Together these used 12 vCPU-hours."]}}